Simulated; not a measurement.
{"material": "F-43m GaP(110) on Amm2 BaTiO₃(010)", "family": "junctions of semiconductors and insulators", "design": {"substrate": "BaTiO3 Amm2", "film": "GaP", "fit": 1}, "method": "One abrupt interface between two stoichiometric slabs in vacuum, at 0 K, with the film strained to the substrate. Indices are on the axes of each space group's standard setting. Each crystal was relaxed beforehand in r²SCAN+rVV10 in VASP. The learned potential PET-MAD ranked its faces and endings, and with D3 chose the arrangement, and but for magnetic metals and some other magnets set the film's thinning and inner displacements and each slab's far face, which DFT holds as they are. r²SCAN+rVV10 in our DFT code (PAW, 480 eV, dipole correction) relaxed up to 6 Å on each side of the interface, and the same atoms of each slab alone, for up to three pairs of endings. The values are those of the pair with the highest work of separation less the cost of its two cuts, which is the potential's less what the bare slabs gain in DFT. Band edges are those of the unstrained bulk crystals in HSE06, plus any spin–orbit shift from r²SCAN in VASP, lined up by the atoms' potentials in each slab's middle, and followed to the interface along any field there.", "check_against_measurements": {"summary": "The valence offsets were compared with published measurements on 103 pairs, whatever face was measured, and the conduction offsets on 40, many of them derived from measured gaps. They were 0.91 and 0.93 eV off (root mean square). Half of the valence offsets were within 0.38 eV, but 19 missed by over 1 eV, and the worst by 3.9 eV. Sorted afterwards, those with a face that is said to be made neutral by a partly filled plane, or with a warning of a field, did no better than predicting no change, and those with a gap of over 6 eV were about 1.2 eV off. The work and the dipole are unchecked. About a fifth of the library was added after this comparison: most of its magnets, ordered alloys and semimetals, every crystal of over 24 atoms, and those with Pr, Nd or a noble gas.", "properties": {"valence offset": {"bar": "missed, with a mean error in a change of 0.92 eV, against a bar of 0.35 and 1.76 for predicting no change", "least_change_taken_as_resolved": "0.95 eV"}, "conduction offset": {"bar": "missed, with a mean error in a change of 0.70 eV, against a bar of 0.35 and 1.42 for predicting no change", "least_change_taken_as_resolved": "0.95 eV"}}}, "known_limit": "Our DFT code often warns that a k-mesh, which is shifted off Γ, lacks the crystal's symmetry. For 107 bulk crystals with that warning, the HSE06 gaps were within 0.1 eV of VASP's. Its effect on the slabs is untested.", "warnings": ["Nothing tests how far the two crystals would react in time, or whether this interface could be grown. Other faces, endings or oxygen contents can give very different values."], "caution": "Some of these results are doubtful; see the notes after them.", "substrate": {"formula": "BaTiO3", "space_group": "Amm2", "lattice_lengths_A": [3.972, 5.668, 5.683], "face": "(010)", "cells_in_the_ending": 1, "outer_planes_before_relaxing": "O, BaTiO at 1.4 Å, O₂ at 2.8 Å (the cut goes through a plane of O₂, and leaves it partly filled, with O)", "on_the_relaxed_bare_face": "each element's outermost atom lies at a depth of 0.0 Å for O, 1.1 Å for Ba and 1.2 Å for Ti", "hse06_gap_eV": 3.52, "r2scan_rvv10_gap_without_spin_orbit_coupling_eV": 2.44, "spin_orbit_coupling_included": true, "bare_ionisation_energy_eV": 6.99, "bare_electron_affinity_eV": 3.48}, "film": {"formula": "GaP", "space_group": "F-43m", "lattice_lengths_A": [5.434, 5.434, 5.434], "face": "(110)", "cells_in_the_ending": 1, "outer_planes_before_relaxing": "GaP, GaP at 1.9 Å", "on_the_relaxed_bare_face": "each element's outermost atom lies at a depth of 0.0 Å for P and 0.6 Å for Ga", "note": "The lattice lengths are the unstrained crystal's, and the bare levels the strained film's.", "hse06_gap_eV": 2.21, "r2scan_rvv10_gap_without_spin_orbit_coupling_eV": 1.79, "spin_orbit_coupling_included": true, "bare_ionisation_energy_eV": 5.85, "bare_electron_affinity_eV": 3.64}, "fit": "1 cell of GaP(110) on 1 of BaTiO₃(010), with [1-10] along [100], in 22.6 Å² and 55 atoms; the film is strained by +4.6% and +3.4% in the plane and −1.8% along its normal", "values": {"valence_offset_eV": 3.26, "conduction_offset_eV": 1.96, "work_of_separation_J_per_m2": 1.24, "shortest_distance_across_A": 1.97, "interface_dipole_eV": 2.12, "alignment": "staggered (type II), with the lower conduction edge in BaTiO₃ and the higher valence edge in GaP"}, "standard_errors": {"valence_offset_eV": 0.2, "conduction_offset_eV": 0.2, "interface_dipole_eV": 0.2}, "definitions": {"valence_offset_eV": "The film's valence edge less the substrate's.", "conduction_offset_eV": "The film's conduction edge less the substrate's.", "work_of_separation_J_per_m2": "The energy to part the interface into two relaxed slabs, with the film still strained.", "shortest_distance_across_A": "The shortest distance between an atom of the substrate and one of the film.", "interface_dipole_eV": "How far joining raises the film's levels against the substrate's, from where a common vacuum level puts them.", "standard_errors": "Rough allowances for tied endings, a field in a slab, charge in r²SCAN's bands or a semimetal's gap on the k-mesh. They aren't statistical, and leave out the method's own error."}, "search": ["the learned potential PET-MAD, with D3's dispersion, relaxed 32 placings, and has a work of separation of 1.31 J/m² for this one", "BaTiO₃ ends, before relaxing and in one cell of its face, in O, BaTiO at 1.4 Å, O₂ at 2.8 Å (the cut goes through a plane of O₂, and leaves it partly filled, with O)", "GaP ends, before relaxing and in one cell of its face, in GaP, GaP at 1.9 Å"], "other_endings": [], "bonding": "shortest distance across 1.97 Å (Ga–O, the film's atom first); contacts within 1.17 times their covalent radii and 0.7 Å of both atoms' shortest: Ga–O 4.4 per nm² at 1.97 Å, P–Ba 4.4 per nm² at 3.22 Å", "structure": {"cell_A": [[3.972, 0.0, 0.0], [0.0, 5.683, 0.0], [0.0, 0.0, 51.84]], "symbols": "O Ba Ti O O O Ba Ti O O O Ba Ti O O O Ba Ti O O O Ba Ti O O O Ba Ti O O O Ba Ti O O Ga P Ga P Ga P Ga P Ga P Ga P Ga P Ga P Ga P Ga P", "substrate_atoms": 35, "positions_from_the_learned_potential_A": [[1.98, 1.42, 6.81], [0.0, 0.01, 7.87], [2.0, 2.63, 8.06], [3.97, 3.01, 7.97], [1.99, 1.51, 9.48], [1.98, 4.43, 9.36], [0.0, 2.85, 10.86], [1.99, 5.6, 10.8], [3.97, 0.06, 10.81], [1.99, 4.35, 12.22], [1.99, 1.51, 12.27], [0.0, 0.01, 13.66], [1.99, 2.78, 13.66], [0.0, 2.92, 13.66], [1.99, 1.51, 15.05], [1.99, 4.35, 15.1], [0.0, 2.85, 16.49], [1.99, 5.62, 16.49], [0.0, 0.08, 16.49], [1.99, 4.35, 17.89], [1.99, 1.51, 17.93], [0.0, 0.01, 19.33], [1.99, 2.78, 19.33], [0.0, 2.92, 19.33], [1.99, 1.52, 20.73], [1.99, 4.36, 20.84], [3.95, 2.88, 22.1], [1.91, 5.65, 22.2], [0.05, 0.09, 22.2], [2.03, 4.49, 23.71], [2.01, 1.55, 23.56], [3.96, 0.14, 25.25], [1.91, 2.82, 24.82], [0.06, 3.02, 24.84], [2.03, 1.75, 26.32], [0.06, 0.01, 44.45], [2.05, 1.14, 45.03], [2.05, 2.48, 43.06], [0.07, 3.85, 43.0], [0.06, 5.33, 41.1], [2.05, 1.05, 41.13], [2.05, 2.47, 39.23], [0.06, 3.87, 39.23], [0.06, 5.32, 37.34], [2.05, 1.02, 37.34], [2.05, 2.47, 35.46], [0.06, 3.87, 35.46], [0.06, 5.32, 33.57], [2.05, 1.02, 33.57], [2.05, 2.48, 31.67], [0.07, 3.88, 31.7], [0.07, 5.32, 29.78], [2.05, 1.02, 29.8], [2.06, 2.63, 28.05], [0.08, 3.95, 27.91]], "relaxed_positions_A": [[1.98, 1.42, 6.81], [0.0, 0.01, 7.87], [2.0, 2.63, 8.06], [3.97, 3.01, 7.97], [1.99, 1.51, 9.48], [1.98, 4.43, 9.36], [0.0, 2.85, 10.86], [1.99, 5.6, 10.8], [3.97, 0.06, 10.81], [1.99, 4.35, 12.22], [1.99, 1.51, 12.27], [0.0, 0.01, 13.66], [1.99, 2.78, 13.66], [0.0, 2.92, 13.66], [1.99, 1.51, 15.05], [1.99, 4.35, 15.1], [0.0, 2.85, 16.49], [1.99, 5.62, 16.49], [0.0, 0.08, 16.49], [1.99, 4.35, 17.89], [1.99, 1.51, 17.93], [0.0, 0.01, 19.33], [1.99, 2.78, 19.33], [0.0, 2.92, 19.33], [1.99, 1.52, 20.71], [1.99, 4.35, 20.82], [3.95, 2.88, 22.11], [1.91, 5.64, 22.2], [0.05, 0.09, 22.18], [2.02, 4.49, 23.69], [2.0, 1.54, 23.54], [3.95, 0.13, 25.25], [1.91, 2.79, 24.82], [0.05, 3.0, 24.81], [2.02, 1.71, 26.3], [0.08, 0.04, 44.44], [2.07, 1.16, 45.01], [2.07, 2.5, 43.05], [0.09, 3.88, 42.99], [0.08, 5.35, 41.09], [2.07, 1.07, 41.11], [2.06, 2.5, 39.22], [0.08, 3.89, 39.22], [0.08, 5.34, 37.33], [2.06, 1.05, 37.33], [2.06, 2.5, 35.45], [0.08, 3.89, 35.45], [0.08, 5.34, 33.56], [2.06, 1.05, 33.56], [2.06, 2.5, 31.67], [0.08, 3.89, 31.68], [0.08, 5.33, 29.77], [2.07, 1.02, 29.78], [2.07, 2.63, 28.05], [0.09, 3.95, 27.87]], "largest_force_eV_per_A": 0.019}, "notes_on_the_results": {"warnings": ["BaTiO₃'s bare levels, and so the dipole, are those of its partly filled plane, and may be far from a real surface's. So may the line-up, where the crystals hardly bond.", "In r²SCAN's narrower gaps the two crystals' bands overlap, so charge that passes between them may make the offsets too small."]}, "run_times": ["structure search with the learned potential PET-MAD and D3 (55 atoms): 156 s on 16 vCPUs (AMD EPYC).", "r²SCAN+rVV10 potentials and edges of a bulk crystal in our DFT code, 2 runs (2 to 5 atoms): 3 to 17 s each on 16 vCPUs (AMD EPYC, Intel Xeon).", "HSE06 band edges of a bulk crystal in our DFT code, 2 runs (2 to 5 atoms): 8 to 19 s each on 16 vCPUs (Intel Xeon).", "r²SCAN+rVV10 relaxation of a slab in our DFT code, 3 runs (20 to 55 atoms): 8 to 177 s each on 16 vCPUs (AMD EPYC, Intel Xeon).", "r²SCAN+rVV10 single point of a slab in our DFT code, 3 runs (20 to 55 atoms): 7 to 35 s each on 16 vCPUs (AMD EPYC)."]}